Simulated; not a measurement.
{"reaction": "Cu(dmap)2 + Zn(C2H5)2 → Cu(C2H5)(dmap) + Zn(C2H5)(dmap)", "what": "Exchange of ligands in the gas: dmap on Cu changes places with C2H5 on the Zn of Zn(C2H5)2.", "abbreviations": {"dmap": "1-dimethylamino-2-propoxide, C5H12NO"}, "about": "One reaction of two uncharged molecules in the gas. The first is a precursor for atomic layer or chemical vapour deposition, a fragment of one or the product of its earlier exchanges, and the other a co-reactant, etchant, by-product or radical that it may meet. Such reactions run where doses overlap, and are only analogues of those on a surface. The reaction was listed by rule, so the same pair may react faster in another way, and its molecules may never have been made. Each is taken as a monomer, though some, such as BH3 and many of Al's, dimerise. Formulas show which atoms are joined, and no multiple bonds.", "method": {"program": "PySCF 2.15.1, in Gaussian basis sets with density fitting. Elements beyond Kr have scalar-relativistic core potentials, and lighter ones no relativity.", "search": "The learned potential OrbMol-v2 searched each molecule's shapes, conformers and spins. It sought the path from random guesses with the bonds half made, and by drawing the free molecules together, and followed each saddle down on both sides. Isomers of one complex are taken to interconvert freely.", "structures": "The lowest few forms of each molecule and the lowest path's saddles were relaxed in ωB97X-D3(BJ), in def2-TZVP with def2-SVP on C and H. So were that path's intermediates, and the reactants' complex and the deepest one where the potential binds them by over 34 kJ/mol, in one whole spin. That functional also gave the harmonic vibrations (by finite differences), the dipoles, the Mayer bond orders and the Hirshfeld charges, whose free atoms are spherical, spin-restricted Hartree–Fock ones.", "energies": "Single points on those structures in def2-TZVPD, with no counterpoise correction. ωB97M-V is the main method, and each molecule has the spin that is lowest in it. Open shells are unrestricted, and so is a singlet saddle, pair's complex or molecule with a partly filled d shell, where ωB97X-D3(BJ) finds that lower. Those states were tested for stability only in that functional, from which the others start. The d⁰ molecules of Cr, Ru and Os were tested too, unless a doubt says otherwise, but are taken as open shells only where all four functionals prefer that by 8 kJ/mol or more, since exact exchange favours it. Other singlet molecules are restricted and untested. r²SCAN has no exact exchange, and usually puts barriers too low. Spin–orbit coupling is left out, but for the levels of free O, OH and halogen atoms, which are from separate first-order PBE0 runs in our DFT code.", "thermal_terms": "Ideal gases at 1 bar, of rigid rotors with unscaled harmonic vibrations, each in one conformer. The entropy of modes under about 100 cm⁻¹ is damped by Grimme's formula. All the methods share these terms.", "rates": "Transition-state theory from the free reactants over each saddle, with Eckart's tunnelling. That is in series with their meeting, as hard spheres 5 Å across, and with the products' parting, by detailed balance with such a meeting (or for a single product, with its falling apart at kT/h). They're forward rates, in the limit of high pressure, with any complex in a steady state. An error of 10 kJ/mol changes one eightfold at 300 °C. The shared entropies' error can be tenfold too, and isn't in the spread."}, "known_errors": ["Against measurements on small molecules, ωB97M-V missed three of our five marks. Its reaction enthalpies are off by 7 kJ/mol on average (8%) in 27 cases with no transition metal, which passed, and by 20 (24%) in 14 with one, which missed. Its 16 rates of abstraction are off threefold on average, which passed. Its 12 other rates are off twentyfold, and their changes between like cases by 106%, which missed. The worst are its only two of transition metals: Ti(NMe2)4 with NH3 is ten million times too slow, for no known reason, and Fe(CO)4 with H2, which changes spin, 20,000 times too fast. Its 20 activation energies are off by 7 kJ/mol (42%), which missed. In that order CCSD(T), which lacks that Ti case, is off by 6%, 16%, elevenfold, eightfold and 21%. Four more cases have no calculated rate. Nearly all the rates are of silanes and germanes, and none is of Mo, W, Ru, Rh or Ir, nor of an exchange between centres, a silylation, an addition to an oxo or a transfer of O.", "In 47 random cases with a rate, most of them small, a separate search from other random starts gave one over ten times higher in 1 (2%), by 300,000 times, and over ten times lower in 2.", "DFT refines only the potential's lowest saddle for a stage, unless that fails. "], "molecules": {"Cu(dmap)2": {"spin": "doublet", "reacting_bonds": ["Cu–O 1.88 Å, order 0.75; summed over that group's 2 donor atoms, 1.17"], "charges_e": ["Cu +0.57"], "dipole_D": 0.18, "symmetry_number": 2}, "Zn(C2H5)2": {"spin": "singlet", "reacting_bonds": ["Zn–C 1.96 Å, order 0.97"], "charges_e": ["Zn +0.48"], "dipole_D": 0.13, "symmetry_number": 2}, "Cu(C2H5)(dmap)": {"spin": "doublet", "reacting_bonds": ["Cu–C 1.94 Å, order 0.99"], "charges_e": ["Cu +0.55"], "dipole_D": 4.28, "symmetry_number": 1}, "Zn(C2H5)(dmap)": {"spin": "singlet", "reacting_bonds": ["Zn–O 1.85 Å, order 0.83; summed over that group's 2 donor atoms, 1.06"], "charges_e": ["Zn +0.46"], "dipole_D": 4.27, "symmetry_number": 1}}, "reaction_enthalpy_at_298_K_kJ_mol": {"ωB97M-V": 44.8, "PW6B95-D3(BJ)": 43.9, "PBE0-D3(BJ)": 41.7, "r²SCAN-D4": 41.4, "range": "3.4 kJ/mol, 8% of their mean size", "signs": "agree"}, "of_which_zero_point_kJ_mol": -0.9, "reaction_entropy_at_298_K_J_mol_K": 13.6, "ωB97M-V_reaction_free_energy_at_1_bar_kJ_mol": {"100 °C": 39.6, "200 °C": 38.0, "300 °C": 36.4, "400 °C": 34.7}, "paths": [{"whole_spin": "doublet", "tries": 296, "path": "The lowest found. A lower one may exist.", "stages": [{"saddle_between": "the reactants' complex and the products' complex, by descents on the potential, whose saddle is like this one", "imaginary_mode_cm-1": "72i", "enthalpy_over_the_free_reactants_at_298_K_kJ_mol": {"ωB97M-V": -22.0, "PW6B95-D3(BJ)": -23.8, "PBE0-D3(BJ)": -19.0, "r²SCAN-D4": -25.7, "range": "6.7 kJ/mol, 30% of their mean size", "signs": "agree"}, "of_which_zero_point_kJ_mol": 1.3, "entropy_at_298_K_J_mol_K": -205.0, "parting": ["Cu–O 1.94 Å, order 0.54; summed over that group's 2 donor atoms, 0.86", "Zn–C 2.13 Å, order 0.54"], "forming": ["Cu–C 2.26 Å, order 0.49", "Zn–O 2.02 Å, order 0.29"], "charge_on_the_first_reactants_atoms_e": 0.11, "spin_on_them": 0.89, "structure_Å": "Cu 0.00 0.00 0.00; C -0.40 1.21 -3.95; H 0.38 1.46 -4.68; H -1.02 2.11 -3.77; H -1.05 0.43 -4.37; C 0.20 0.72 -2.63; H 0.82 -0.17 -2.85; O -0.81 0.42 -1.71; C 1.09 1.79 -1.98; H 0.48 2.69 -1.84; H 1.96 2.06 -2.62; N 1.53 1.33 -0.65; C 2.74 0.50 -0.72; H 2.94 0.07 0.27; H 2.58 -0.33 -1.43; H 3.62 1.08 -1.05; C 1.74 2.44 0.29; H 0.81 3.03 0.36; H 1.95 2.02 1.28; H 2.56 3.10 -0.03; C -0.34 0.23 4.06; H -0.22 1.33 4.12; H 0.60 -0.23 4.37; H -1.13 -0.07 4.76; C -0.66 -0.19 2.62; H -0.86 -1.28 2.62; O 0.42 0.12 1.80; C -1.94 0.53 2.14; H -1.65 1.57 1.92; H -2.71 0.56 2.94; N -2.54 -0.06 0.93; C -3.33 -1.24 1.29; H -2.68 -2.00 1.74; H -4.13 -0.98 2.02; H -3.81 -1.67 0.40; C -3.38 0.92 0.24; H -4.18 1.31 0.91; H -2.76 1.76 -0.11; H -3.85 0.46 -0.64; Zn -1.67 -1.35 -1.24; C -3.17 -2.26 -2.15; H -2.97 -2.23 -3.24; H -4.11 -1.69 -2.02; C -3.36 -3.72 -1.71; H -2.45 -4.32 -1.88; H -3.59 -3.79 -0.63; H -4.18 -4.23 -2.25; C -0.05 -2.25 -0.19; H -0.75 -2.95 0.30; H 0.68 -2.01 0.60; C 0.68 -2.96 -1.35; H -0.02 -3.30 -2.14; H 1.23 -3.86 -1.01; H 1.41 -2.30 -1.84"}], "lowest_complexes_found": [{"what": "the products' complex", "enthalpy_over_the_free_reactants_at_298_K_kJ_mol": {"ωB97M-V": -120.2, "PW6B95-D3(BJ)": -114.9, "PBE0-D3(BJ)": -111.9, "r²SCAN-D4": -118.2, "range": "8.3 kJ/mol, 7% of their mean size", "signs": "agree"}, "entropy_at_298_K_J_mol_K": -198.3, "parting": ["Cu–O 2.03 Å, order 0.37; summed over that group's 2 donor atoms, 0.67", "Zn–C 4.54 Å, order 0.00"], "forming": ["Cu–C 1.97 Å, order 0.97", "Zn–O 2.02 Å, order 0.34"], "other_bonds_between_the_two": ["O–Zn 2.02 Å, order 0.43", "N–Zn 2.15 Å, order 0.28"], "charge_on_the_first_reactants_atoms_e": 0.19, "spin_on_them": 0.77}, {"what": "the reactants' complex", "enthalpy_over_the_free_reactants_at_298_K_kJ_mol": {"ωB97M-V": -70.0, "PW6B95-D3(BJ)": -66.0, "PBE0-D3(BJ)": -64.8, "r²SCAN-D4": -66.8, "range": "5.2 kJ/mol, 8% of their mean size", "signs": "agree"}, "entropy_at_298_K_J_mol_K": -203.2, "parting": ["Cu–O 1.91 Å, order 0.57; summed over that group's 2 donor atoms, 1.00", "Zn–C 2.00 Å, order 0.94"], "forming": ["Cu–C 3.74 Å, order 0.00", "Zn–O 2.13 Å, order 0.21"], "charge_on_the_first_reactants_atoms_e": 0.22, "spin_on_them": 1.0}]}], "rates": {"°C": [100, 200, 300, 400], "log10_rate_constant_cm3_per_molecule_and_s": {"ωB97M-V": [-15.2, -14.7, -14.9, -15.1], "PW6B95-D3(BJ)": [-15.1, -14.5, -14.8, -15.0], "PBE0-D3(BJ)": [-15.0, -15.0, -15.2, -15.4], "r²SCAN-D4": [-14.8, -14.3, -14.6, -14.8], "range": [0.4, 0.7, 0.6, 0.6]}, "ωB97M-V_log10_chance_per_collision": [-5.6, -5.1, -5.4, -5.6], "ωB97M-V_limited_at_300_°C_by": "a saddle", "ωB97M-V_tunnelling_factor_at_the_highest_saddle": [1.0, 1.0, 1.0, 1.0]}, "doubts": ["Some of these results are doubtful; see the notes after them."], "notes_on_the_results": {"doubts": ["Its highest saddle lies below the free reactants in electronic energy, where transition-state theory overstates the rate. No barrier was sought on the way into the complex before it."]}, "run_times": ["search over shapes, conformers and spins, with the learned potential OrbMol-v2, 3 runs (27 to 39 atoms): 97 to 197 s each on 16 vCPUs (AMD EPYC).", "ωB97X-D3(BJ) relaxations and vibrations, and single points in four functionals, in PySCF (39 atoms): 6,426 s on 32 vCPUs (AMD EPYC).", "search over shapes, conformers and spins, with the learned potential OrbMol-v2 (15 atoms): 30 s on 4 vCPUs (AMD EPYC).", "ωB97X-D3(BJ) relaxations and vibrations, and single points in four functionals, in PySCF, 3 runs (15 to 27 atoms): 303 to 6,497 s each on 8 vCPUs (AMD EPYC, Intel Xeon).", "search for a reaction's path, with the learned potential OrbMol-v2 (54 atoms): 9,587 s on 16 vCPUs (AMD EPYC).", "ωB97X-D3(BJ) saddle search and vibrations, and single points in four functionals, in PySCF (54 atoms): 41,015 s on 32 vCPUs (Intel Xeon).", "ωB97X-D3(BJ) relaxation of a complex, its vibrations, and single points in four functionals, in PySCF, 2 runs (54 atoms): 24,131 to 27,940 s each on 32 vCPUs (AMD EPYC).", "search for a reaction's path, with the learned potential OrbMol-v2 (54 atoms): 9,091 s on 32 vCPUs (AMD EPYC)."]}